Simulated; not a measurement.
{"series": "Thermal ALD from NiCp(NO) and Al(CH3)3 and then H2", "what_changes": "the film or its face", "about": "These values are gathered from the members' own records, and the series may have further members that aren't given here. A pair of members is compared in the methods that have both. The methods disagree on it if two put it in opposite orders, each by more than any stated margin, and it's otherwise too close to tell if one is within that margin. Signs are counted likewise. A percentage is null where the mean size is within the margin. Agreement between methods doesn't show that they're right.", "quantities": [{"quantity": "the lowest temperature at which the precursor by itself goes on depositing its metal, or a carbide, nitride, oxide or phosphide of it, in K", "methods_and_checks": ["Our own mean-field simulations of thermal ALD on one face of the film, every 25 °C from 50 to 650 °C, with rate constants from plane-wave DFT: rev-vdW-DF2's structures and vibrations, and each functional's single points. Doses are 10 Pa of the precursor for 2 s and 100 Pa of each co-reactant for 10 s. optB88-vdW is close kin to rev-vdW-DF2, and RPBE has no dispersion, which can give a molecule a false barrier to landing. The model has only the film's own surface and buries free carbon only where a quantity says so, so it can miss the decomposition that ends a real window. It assumes that by-products never return, so that an uphill cycle can run, that a dose of Si or B limits itself, and that just one layer of a compound film can react in a cycle, and mixes freely. It also assumes that H and a co-reactant's own species don't crowd the precursor's, though in DFT's layers they do. Many windows rest on that, so a note gives rev-vdW-DF2's value with shared crowding where it differs. Each cycle has its own list of steps, whose choice can change a carbon-bearing precursor's growth hundreds of times, and decide whether there is any. A full layer can jam, since a step's products need their whole size in it, which can give a false lack of growth. Growth can be very sensitive to those sizes: making one residue 7% smaller cut one cycle's a hundredfold, and giving fragments that differ only in H their own sizes, in place of one, moved some onsets by over 200 K, in several functionals alike. Growth counts as the film's where it's near its composition, the precursor doesn't go on depositing with its residues, and no one foreign solid stays favoured, with over one atom a nm² of its foreign elements on the face, through all the doses (in unlimited growth, the precursor's) of the last cycle, or of most of the last ones where they swing. One usually is after some dose, so a real film may be impure. Growth doesn't count as self-limited where a longer dose of the precursor, or of a co-reactant with Al or Zn, was found to raise the deposit steeply, to several layers. All four functionals put every checked deposition from a halide, a carbonyl or RuO4 too far uphill, by about half of its enthalpy's mean size, so a lack of growth, or etching, may be false even where they agree. This model missed our pass mark against published processes (70% of each outcome right, and temperatures within 50 K, better than guessing their median and 75% in order). So did an earlier version, whose cases guided its changes. It ran at its own doses, on flat faces, and is fitted to no case, but wasn't built blind to any. Growth counted, self-limited or not, at any temperature that the paper tried, unless one foreign solid stayed favoured. The figures are rev-vdW-DF2's. Its new cases are too few for a pass. Of 6 processes that grew the metal, it grew it in 3, but all of those are just old cases with one more dose. In 6 that grew an oxide or a nitride, it grew no metal, but nothing else either. For 7 precursors, its temperatures of decomposition were a mean 219 K from the published ones (42% of the absolute temperature; +162 K with its sign), or 120 K (23%; +40 K) if their carbon can become graphite, against 85 K for guessing their median. Many of the published ones are only upper bounds, and one is disputed. On the old cases, which are no test of the changes, it grew the metal in 19 of the 24 that did (RPBE in 4, and rev-vdW-DF2 in 2 if every adsorbate crowds every other), and wrongly in 3 of the 11 that didn't. It was off by 78 K (16%; +58 K) in 18 lowest reported temperatures of growth, against 47 K for guessing, and by 267 K (50%; +255 K) in 8 of decomposition, or 126 K (24%; +37 K) with graphite, against 86 K. Temperatures outside 50 to 650 °C count as those ends, and without graphite 9 of the 15 precursors didn't decompose below 650 °C. Most of the processes that grew the metal burn the ligands of Ru, Rh or Ir, and none confirms the model's growth from a chloride, or of a silicide or an aluminide. The model also missed our pass mark on published processes for Co, Cu, Ni, Pt, W and four nitrides, with no silicide or aluminide among them. They were listed beforehand, but the model was then changed after runs on closely related cycles, and a few weren't calculated. In rev-vdW-DF2 it grew the metal in 13 of 15 that did (7 if every adsorbate crowds every other, and 4 in RPBE), though two of those were only a Cu precursor's own decomposition. The count stayed at 13 until more of nitrogen's steps were added, which made it 14, but that came after these results had been seen, so the gain is no test. It grew the metal in just 2 of 12 more that had been set aside as poorer tests. It grew a conducting nitride in 2 of 10 that did, and only from 450 °C. Of 28 that gave an oxide, another nitride or nothing, it wrongly grew the conductor in 11 (4 with that crowding), and nothing in 14. With O₂ or O₃ as the only co-reactant, all 12 processes of Co, Cu, Ni and W really gave oxides, but it gave the metal in 7. It was off by a mean 122 K (23% of the absolute temperature; +89 K with its sign) in 11 lowest reported temperatures of growth, most of all on the nitrides, against 79 K for guessing their median. In 11 temperatures of decomposition, many only bounds and none on Cu or Ni, it was off by 264 K (51%; +264 K), or 135 K (26%; +84 K) with graphite, against 66 K. Those figures count as 650 °C the 2 that didn't grow below that, and the 7 that didn't decompose (1 with graphite)."], "members": [{"member": "NiAl(100)", "note": "No temperature can be given in r²SCAN+rVV10 and optB88-vdW. With shared crowding, none. Any metal from the precursor by itself grows at this compound face's rates, though it would soon cover the face, so such growth may be false. As the precursor lands, a ligand already lets go of much of its hold on the metal, so its binding includes that, and its first barriers aren't those of the whole molecule. Whether a search finds such a form is partly chance, and can make similar precursors' binding differ by over 2 eV. The precursor's carbon has no sink in the model's main runs, so any that stays shuts the face, and limits the growth by assumption. A lack of deposition by the precursor alone, or a window's upper end, is therefore no sign that it's stable. In the other limit, if its carbon can also become graphite with no barrier, which may be too easy, the precursor alone still stops up to 650 °C in rev-vdW-DF2. Other residues, or fragments that don't reach bare C, can still shut the face, so that is no sign of stability either. Near or below the simulated amounts of O*, DFT's layers rebuild the face or react, so their saturation is unsure, and a real face may go on reacting.", "rev-vdW-DF2": 898.0, "RPBE": 923.0}, {"member": "NiAl(110)", "note": "No temperature can be given in rev-vdW-DF2, r²SCAN+rVV10, optB88-vdW and RPBE. The precursor's carbon has no sink in the model's main runs, so any that stays shuts the face, and limits the growth by assumption. A lack of deposition by the precursor alone, or a window's upper end, is therefore no sign that it's stable. In the other limit, if its carbon can also become graphite with no barrier, which may be too easy, the precursor alone still stops up to 650 °C in rev-vdW-DF2. Other residues, or fragments that don't reach bare C, can still shut the face, so that is no sign of stability either. Near or below the simulated amounts of O*, DFT's layers rebuild the face or react, so their saturation is unsure, and a real face may go on reacting."}, {"member": "Ni₂Al₃(10-11)", "note": "No temperature can be given in rev-vdW-DF2, r²SCAN+rVV10 and optB88-vdW. Any metal from the precursor by itself grows at this compound face's rates, though it would soon cover the face, so such growth may be false. The precursor's carbon has no sink in the model's main runs, so any that stays shuts the face, and limits the growth by assumption. A lack of deposition by the precursor alone, or a window's upper end, is therefore no sign that it's stable. In the other limit, if its carbon can also become graphite with no barrier, which may be too easy, the precursor alone still stops up to 650 °C in rev-vdW-DF2. Other residues, or fragments that don't reach bare C, can still shut the face, so that is no sign of stability either. Near or below the simulated amounts of O*, DFT's layers rebuild the face or react, so their saturation is unsure, and a real face may go on reacting.", "RPBE": 923.0}]}, {"quantity": "the lowest temperature at which one dose of the precursor by itself leaves a C atom a nm² in broken ligands, in K", "methods_and_checks": ["Our own mean-field simulations of thermal ALD on one face of the film, every 25 °C from 50 to 650 °C, with rate constants from plane-wave DFT: rev-vdW-DF2's structures and vibrations, and each functional's single points. Doses are 10 Pa of the precursor for 2 s and 100 Pa of each co-reactant for 10 s. optB88-vdW is close kin to rev-vdW-DF2, and RPBE has no dispersion, which can give a molecule a false barrier to landing. The model has only the film's own surface and buries free carbon only where a quantity says so, so it can miss the decomposition that ends a real window. It assumes that by-products never return, so that an uphill cycle can run, that a dose of Si or B limits itself, and that just one layer of a compound film can react in a cycle, and mixes freely. It also assumes that H and a co-reactant's own species don't crowd the precursor's, though in DFT's layers they do. Many windows rest on that, so a note gives rev-vdW-DF2's value with shared crowding where it differs. Each cycle has its own list of steps, whose choice can change a carbon-bearing precursor's growth hundreds of times, and decide whether there is any. A full layer can jam, since a step's products need their whole size in it, which can give a false lack of growth. Growth can be very sensitive to those sizes: making one residue 7% smaller cut one cycle's a hundredfold, and giving fragments that differ only in H their own sizes, in place of one, moved some onsets by over 200 K, in several functionals alike. Growth counts as the film's where it's near its composition, the precursor doesn't go on depositing with its residues, and no one foreign solid stays favoured, with over one atom a nm² of its foreign elements on the face, through all the doses (in unlimited growth, the precursor's) of the last cycle, or of most of the last ones where they swing. One usually is after some dose, so a real film may be impure. Growth doesn't count as self-limited where a longer dose of the precursor, or of a co-reactant with Al or Zn, was found to raise the deposit steeply, to several layers. All four functionals put every checked deposition from a halide, a carbonyl or RuO4 too far uphill, by about half of its enthalpy's mean size, so a lack of growth, or etching, may be false even where they agree. This model missed our pass mark against published processes (70% of each outcome right, and temperatures within 50 K, better than guessing their median and 75% in order). So did an earlier version, whose cases guided its changes. It ran at its own doses, on flat faces, and is fitted to no case, but wasn't built blind to any. Growth counted, self-limited or not, at any temperature that the paper tried, unless one foreign solid stayed favoured. The figures are rev-vdW-DF2's. Its new cases are too few for a pass. Of 6 processes that grew the metal, it grew it in 3, but all of those are just old cases with one more dose. In 6 that grew an oxide or a nitride, it grew no metal, but nothing else either. For 7 precursors, its temperatures of decomposition were a mean 219 K from the published ones (42% of the absolute temperature; +162 K with its sign), or 120 K (23%; +40 K) if their carbon can become graphite, against 85 K for guessing their median. Many of the published ones are only upper bounds, and one is disputed. On the old cases, which are no test of the changes, it grew the metal in 19 of the 24 that did (RPBE in 4, and rev-vdW-DF2 in 2 if every adsorbate crowds every other), and wrongly in 3 of the 11 that didn't. It was off by 78 K (16%; +58 K) in 18 lowest reported temperatures of growth, against 47 K for guessing, and by 267 K (50%; +255 K) in 8 of decomposition, or 126 K (24%; +37 K) with graphite, against 86 K. Temperatures outside 50 to 650 °C count as those ends, and without graphite 9 of the 15 precursors didn't decompose below 650 °C. Most of the processes that grew the metal burn the ligands of Ru, Rh or Ir, and none confirms the model's growth from a chloride, or of a silicide or an aluminide. The model also missed our pass mark on published processes for Co, Cu, Ni, Pt, W and four nitrides, with no silicide or aluminide among them. They were listed beforehand, but the model was then changed after runs on closely related cycles, and a few weren't calculated. In rev-vdW-DF2 it grew the metal in 13 of 15 that did (7 if every adsorbate crowds every other, and 4 in RPBE), though two of those were only a Cu precursor's own decomposition. The count stayed at 13 until more of nitrogen's steps were added, which made it 14, but that came after these results had been seen, so the gain is no test. It grew the metal in just 2 of 12 more that had been set aside as poorer tests. It grew a conducting nitride in 2 of 10 that did, and only from 450 °C. Of 28 that gave an oxide, another nitride or nothing, it wrongly grew the conductor in 11 (4 with that crowding), and nothing in 14. With O₂ or O₃ as the only co-reactant, all 12 processes of Co, Cu, Ni and W really gave oxides, but it gave the metal in 7. It was off by a mean 122 K (23% of the absolute temperature; +89 K with its sign) in 11 lowest reported temperatures of growth, most of all on the nitrides, against 79 K for guessing their median. In 11 temperatures of decomposition, many only bounds and none on Cu or Ni, it was off by 264 K (51%; +264 K), or 135 K (26%; +84 K) with graphite, against 66 K. Those figures count as 650 °C the 2 that didn't grow below that, and the 7 that didn't decompose (1 with graphite)."], "members": [{"member": "NiAl(100)", "note": "With shared crowding, 448 K. Any metal from the precursor by itself grows at this compound face's rates, though it would soon cover the face, so such growth may be false. As the precursor lands, a ligand already lets go of much of its hold on the metal, so its binding includes that, and its first barriers aren't those of the whole molecule. Whether a search finds such a form is partly chance, and can make similar precursors' binding differ by over 2 eV. The precursor's carbon has no sink in the model's main runs, so any that stays shuts the face, and limits the growth by assumption. A lack of deposition by the precursor alone, or a window's upper end, is therefore no sign that it's stable. In the other limit, if its carbon can also become graphite with no barrier, which may be too easy, the precursor alone still stops up to 650 °C in rev-vdW-DF2. Other residues, or fragments that don't reach bare C, can still shut the face, so that is no sign of stability either. Near or below the simulated amounts of O*, DFT's layers rebuild the face or react, so their saturation is unsure, and a real face may go on reacting.", "rev-vdW-DF2": 698.0, "r²SCAN+rVV10": 498.0, "optB88-vdW": 848.0, "RPBE": 798.0}, {"member": "NiAl(110)", "note": "The precursor's carbon has no sink in the model's main runs, so any that stays shuts the face, and limits the growth by assumption. A lack of deposition by the precursor alone, or a window's upper end, is therefore no sign that it's stable. In the other limit, if its carbon can also become graphite with no barrier, which may be too easy, the precursor alone still stops up to 650 °C in rev-vdW-DF2. Other residues, or fragments that don't reach bare C, can still shut the face, so that is no sign of stability either. Near or below the simulated amounts of O*, DFT's layers rebuild the face or react, so their saturation is unsure, and a real face may go on reacting.", "rev-vdW-DF2": 598.0, "r²SCAN+rVV10": 623.0, "optB88-vdW": 598.0, "RPBE": 698.0}, {"member": "Ni₂Al₃(10-11)", "note": "Any metal from the precursor by itself grows at this compound face's rates, though it would soon cover the face, so such growth may be false. The precursor's carbon has no sink in the model's main runs, so any that stays shuts the face, and limits the growth by assumption. A lack of deposition by the precursor alone, or a window's upper end, is therefore no sign that it's stable. In the other limit, if its carbon can also become graphite with no barrier, which may be too easy, the precursor alone still stops up to 650 °C in rev-vdW-DF2. Other residues, or fragments that don't reach bare C, can still shut the face, so that is no sign of stability either. Near or below the simulated amounts of O*, DFT's layers rebuild the face or react, so their saturation is unsure, and a real face may go on reacting.", "rev-vdW-DF2": 498.0, "r²SCAN+rVV10": 548.0, "optB88-vdW": 523.0, "RPBE": 548.0}], "agreement": {"margin": 25.0, "all methods but RPBE": {"on_each_member's_sign": {"agree": 3, "disagree": 0}, "on_each_pair's_order": {"agree": 1, "disagree": 2}}, "all methods": {"on_each_member's_sign": {"agree": 3, "disagree": 0}, "on_each_pair's_order": {"agree": 1, "disagree": 2}}, "r²SCAN+rVV10 against rev-vdW-DF2": {"on_each_member's_sign": {"agree": 3, "disagree": 0}, "on_each_pair's_order": {"agree": 1, "disagree": 2}, "mean_difference": -41.7, "mean_absolute_difference_as_percent_of_the_mean_size": 15.3, "mean_absolute_difference_in_changes_between_members_as_percent_of_their_mean_size": 125.0}, "optB88-vdW against rev-vdW-DF2": {"on_each_member's_sign": {"agree": 3, "disagree": 0}, "on_each_pair's_order": {"agree": 3, "disagree": 0}, "mean_difference": 58.3, "mean_absolute_difference_as_percent_of_the_mean_size": 9.8, "mean_absolute_difference_in_changes_between_members_as_percent_of_their_mean_size": 75.0}, "RPBE against rev-vdW-DF2": {"on_each_member's_sign": {"agree": 3, "disagree": 0}, "on_each_pair's_order": {"agree": 3, "disagree": 0}, "mean_difference": 83.3, "mean_absolute_difference_as_percent_of_the_mean_size": 13.9, "mean_absolute_difference_in_changes_between_members_as_percent_of_their_mean_size": 25.0}}}, {"quantity": "the width of the film's window of self-limited growth up to 400 °C, in K (25 for each temperature in it)", "methods_and_checks": ["Our own mean-field simulations of thermal ALD on one face of the film, every 25 °C from 50 to 650 °C, with rate constants from plane-wave DFT: rev-vdW-DF2's structures and vibrations, and each functional's single points. Doses are 10 Pa of the precursor for 2 s and 100 Pa of each co-reactant for 10 s. optB88-vdW is close kin to rev-vdW-DF2, and RPBE has no dispersion, which can give a molecule a false barrier to landing. The model has only the film's own surface and buries free carbon only where a quantity says so, so it can miss the decomposition that ends a real window. It assumes that by-products never return, so that an uphill cycle can run, that a dose of Si or B limits itself, and that just one layer of a compound film can react in a cycle, and mixes freely. It also assumes that H and a co-reactant's own species don't crowd the precursor's, though in DFT's layers they do. Many windows rest on that, so a note gives rev-vdW-DF2's value with shared crowding where it differs. Each cycle has its own list of steps, whose choice can change a carbon-bearing precursor's growth hundreds of times, and decide whether there is any. A full layer can jam, since a step's products need their whole size in it, which can give a false lack of growth. Growth can be very sensitive to those sizes: making one residue 7% smaller cut one cycle's a hundredfold, and giving fragments that differ only in H their own sizes, in place of one, moved some onsets by over 200 K, in several functionals alike. Growth counts as the film's where it's near its composition, the precursor doesn't go on depositing with its residues, and no one foreign solid stays favoured, with over one atom a nm² of its foreign elements on the face, through all the doses (in unlimited growth, the precursor's) of the last cycle, or of most of the last ones where they swing. One usually is after some dose, so a real film may be impure. Growth doesn't count as self-limited where a longer dose of the precursor, or of a co-reactant with Al or Zn, was found to raise the deposit steeply, to several layers. All four functionals put every checked deposition from a halide, a carbonyl or RuO4 too far uphill, by about half of its enthalpy's mean size, so a lack of growth, or etching, may be false even where they agree. This model missed our pass mark against published processes (70% of each outcome right, and temperatures within 50 K, better than guessing their median and 75% in order). So did an earlier version, whose cases guided its changes. It ran at its own doses, on flat faces, and is fitted to no case, but wasn't built blind to any. Growth counted, self-limited or not, at any temperature that the paper tried, unless one foreign solid stayed favoured. The figures are rev-vdW-DF2's. Its new cases are too few for a pass. Of 6 processes that grew the metal, it grew it in 3, but all of those are just old cases with one more dose. In 6 that grew an oxide or a nitride, it grew no metal, but nothing else either. For 7 precursors, its temperatures of decomposition were a mean 219 K from the published ones (42% of the absolute temperature; +162 K with its sign), or 120 K (23%; +40 K) if their carbon can become graphite, against 85 K for guessing their median. Many of the published ones are only upper bounds, and one is disputed. On the old cases, which are no test of the changes, it grew the metal in 19 of the 24 that did (RPBE in 4, and rev-vdW-DF2 in 2 if every adsorbate crowds every other), and wrongly in 3 of the 11 that didn't. It was off by 78 K (16%; +58 K) in 18 lowest reported temperatures of growth, against 47 K for guessing, and by 267 K (50%; +255 K) in 8 of decomposition, or 126 K (24%; +37 K) with graphite, against 86 K. Temperatures outside 50 to 650 °C count as those ends, and without graphite 9 of the 15 precursors didn't decompose below 650 °C. Most of the processes that grew the metal burn the ligands of Ru, Rh or Ir, and none confirms the model's growth from a chloride, or of a silicide or an aluminide. The model also missed our pass mark on published processes for Co, Cu, Ni, Pt, W and four nitrides, with no silicide or aluminide among them. They were listed beforehand, but the model was then changed after runs on closely related cycles, and a few weren't calculated. In rev-vdW-DF2 it grew the metal in 13 of 15 that did (7 if every adsorbate crowds every other, and 4 in RPBE), though two of those were only a Cu precursor's own decomposition. The count stayed at 13 until more of nitrogen's steps were added, which made it 14, but that came after these results had been seen, so the gain is no test. It grew the metal in just 2 of 12 more that had been set aside as poorer tests. It grew a conducting nitride in 2 of 10 that did, and only from 450 °C. Of 28 that gave an oxide, another nitride or nothing, it wrongly grew the conductor in 11 (4 with that crowding), and nothing in 14. With O₂ or O₃ as the only co-reactant, all 12 processes of Co, Cu, Ni and W really gave oxides, but it gave the metal in 7. It was off by a mean 122 K (23% of the absolute temperature; +89 K with its sign) in 11 lowest reported temperatures of growth, most of all on the nitrides, against 79 K for guessing their median. In 11 temperatures of decomposition, many only bounds and none on Cu or Ni, it was off by 264 K (51%; +264 K), or 135 K (26%; +84 K) with graphite, against 66 K. Those figures count as 650 °C the 2 that didn't grow below that, and the 7 that didn't decompose (1 with graphite)."], "members": [{"member": "NiAl(100)", "note": "Any metal from the precursor by itself grows at this compound face's rates, though it would soon cover the face, so such growth may be false. As the precursor lands, a ligand already lets go of much of its hold on the metal, so its binding includes that, and its first barriers aren't those of the whole molecule. Whether a search finds such a form is partly chance, and can make similar precursors' binding differ by over 2 eV. The precursor's carbon has no sink in the model's main runs, so any that stays shuts the face, and limits the growth by assumption. A lack of deposition by the precursor alone, or a window's upper end, is therefore no sign that it's stable. In the other limit, if its carbon can also become graphite with no barrier, which may be too easy, the precursor alone still stops up to 650 °C in rev-vdW-DF2. Other residues, or fragments that don't reach bare C, can still shut the face, so that is no sign of stability either. Near or below the simulated amounts of O*, DFT's layers rebuild the face or react, so their saturation is unsure, and a real face may go on reacting.", "rev-vdW-DF2": 0.0, "r²SCAN+rVV10": 0.0, "optB88-vdW": 0.0, "RPBE": 0.0}, {"member": "NiAl(110)", "note": "The precursor's carbon has no sink in the model's main runs, so any that stays shuts the face, and limits the growth by assumption. A lack of deposition by the precursor alone, or a window's upper end, is therefore no sign that it's stable. In the other limit, if its carbon can also become graphite with no barrier, which may be too easy, the precursor alone still stops up to 650 °C in rev-vdW-DF2. Other residues, or fragments that don't reach bare C, can still shut the face, so that is no sign of stability either. Near or below the simulated amounts of O*, DFT's layers rebuild the face or react, so their saturation is unsure, and a real face may go on reacting.", "rev-vdW-DF2": 0.0, "r²SCAN+rVV10": 0.0, "optB88-vdW": 0.0, "RPBE": 0.0}, {"member": "Ni₂Al₃(10-11)", "note": "Any metal from the precursor by itself grows at this compound face's rates, though it would soon cover the face, so such growth may be false. The precursor's carbon has no sink in the model's main runs, so any that stays shuts the face, and limits the growth by assumption. A lack of deposition by the precursor alone, or a window's upper end, is therefore no sign that it's stable. In the other limit, if its carbon can also become graphite with no barrier, which may be too easy, the precursor alone still stops up to 650 °C in rev-vdW-DF2. Other residues, or fragments that don't reach bare C, can still shut the face, so that is no sign of stability either. Near or below the simulated amounts of O*, DFT's layers rebuild the face or react, so their saturation is unsure, and a real face may go on reacting.", "rev-vdW-DF2": 0.0, "r²SCAN+rVV10": 0.0, "optB88-vdW": 0.0, "RPBE": 0.0}], "agreement": {"margin": 25.0, "all methods but RPBE": {"on_each_member's_sign": {"agree": 0, "disagree": 0, "too_close_to_tell": 3}, "on_each_pair's_order": {"agree": 0, "disagree": 0, "too_close_to_tell": 3}}, "all methods": {"on_each_member's_sign": {"agree": 0, "disagree": 0, "too_close_to_tell": 3}, "on_each_pair's_order": {"agree": 0, "disagree": 0, "too_close_to_tell": 3}}, "r²SCAN+rVV10 against rev-vdW-DF2": {"on_each_member's_sign": {"agree": 0, "disagree": 0, "too_close_to_tell": 3}, "on_each_pair's_order": {"agree": 0, "disagree": 0, "too_close_to_tell": 3}, "mean_difference": 0.0, "mean_absolute_difference_as_percent_of_the_mean_size": null, "mean_absolute_difference_in_changes_between_members_as_percent_of_their_mean_size": null}, "optB88-vdW against rev-vdW-DF2": {"on_each_member's_sign": {"agree": 0, "disagree": 0, "too_close_to_tell": 3}, "on_each_pair's_order": {"agree": 0, "disagree": 0, "too_close_to_tell": 3}, "mean_difference": 0.0, "mean_absolute_difference_as_percent_of_the_mean_size": null, "mean_absolute_difference_in_changes_between_members_as_percent_of_their_mean_size": null}, "RPBE against rev-vdW-DF2": {"on_each_member's_sign": {"agree": 0, "disagree": 0, "too_close_to_tell": 3}, "on_each_pair's_order": {"agree": 0, "disagree": 0, "too_close_to_tell": 3}, "mean_difference": 0.0, "mean_absolute_difference_as_percent_of_the_mean_size": null, "mean_absolute_difference_in_changes_between_members_as_percent_of_their_mean_size": null}}}]}